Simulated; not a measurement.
{"material": "P2₁/c La₂SiO₅(100) on P4₂/mnm PbO₂(100)", "family": "junctions of semiconductors and insulators", "design": {"substrate": "PbO2", "film": "La2SiO5", "fit": 1}, "method": "Our DFT code. r²SCAN+rVV10 with PAW at 480 eV and a dipole correction, on two stoichiometric slabs that meet at one interface, in vacuum. A metal's slab is about 12 Å thick, and another's about 18 to 22 Å, or less in the densest crystals. The learned potential PET-MAD, with D3, thins the strained film, relaxes each slab's far face, and searches the placings of a few stored endings. It moves a magnetic metal, and some other magnets, only as a whole, and those thin as a usual metal does. For up to three pairs of endings, DFT then relaxes up to 6 Å on each side of the interface, with the rest of the film rigid, and the same atoms of each slab alone. The values are those of the pair with the highest work of separation less the cost of its two cuts, which is the potential's less what the bare slabs gain in DFT. Band edges are the unstrained bulk crystals' in HSE06, plus spin–orbit shifts from r²SCAN in VASP where an element is as heavy as Cu (in a magnet, only with Se, Br, Te or I). They are lined up by the atoms' potentials in each slab's middle, and followed to the interface along any field there. Where a metal's carriers enter r²SCAN's own bands, they are read just behind the relaxed atoms. The crystals were relaxed once beforehand in VASP's r²SCAN+rVV10, and PET-MAD ranked their faces.", "check_against_measurements": {"summary": "The valence offsets were compared with published measurements on 103 pairs, whatever face was measured, and the conduction offsets on 40, many of them derived from measured gaps. They were 0.91 and 0.93 eV off (root mean square). Half of the valence offsets were within 0.38 eV, but 19 missed by over 1 eV, and the worst by 3.9 eV. Sorted afterwards, those with a face that is said to be made neutral by a partly filled plane, or with a warning of a field, did no better than predicting no change, and those with a gap of over 6 eV were about 1.2 eV off. The work and the dipole are unchecked. About a fifth of the library was added after this comparison: most of its magnets, ordered alloys and semimetals, every crystal of over 24 atoms, and those with Pr, Nd or a noble gas.", "properties": {"valence offset": {"bar": "missed, with a mean error in a change of 0.92 eV, against a bar of 0.35 and 1.76 for predicting no change", "least_change_taken_as_resolved": "0.95 eV"}, "conduction offset": {"bar": "missed, with a mean error in a change of 0.70 eV, against a bar of 0.35 and 1.42 for predicting no change", "least_change_taken_as_resolved": "0.95 eV"}}}, "no_result": "PbO₂ has no gap in HSE06 with spin–orbit coupling.", "run_times": ["r²SCAN+rVV10 potentials and edges of a bulk crystal in our DFT code, 2 runs (6 to 32 atoms): 19 s each on 16 vCPUs (Intel Xeon).", "HSE06 band edges of a bulk crystal in our DFT code (6 atoms): 9 s on 16 vCPUs (AMD EPYC).", "HSE06 band edges of a bulk crystal in our DFT code (32 atoms): 12 s on 60 vCPUs (AMD EPYC).", "structure search with the learned potential PET-MAD and D3 (354 atoms): 1,415 s on 16 vCPUs (AMD EPYC)."]}